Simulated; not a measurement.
{"formula": "Cs2Ru2OF10", "space_group": "P2/c", "property": "orbital make-up of the electronic states", "method": {"name": "r²SCAN, with Löwdin's projections of the states", "program": "our DFT code", "known_error": "In our tests on 61 crystals, our DFT code and VASP agreed within 0.05 eV on a centre and 1 point on a share nine times in ten, but another choice of orbitals often changes a share by 10 to 60% of itself, and typically moves a centre by 0.1 eV, or by 0.3 for an early metal's d and 0.7 for a metal's p."}, "notes": ["Our DFT code projects the states on free atoms' orbitals, made orthogonal by Löwdin's method, and our own script averages over energy, so counts and shares are approximate.", "A shell's centre is the mean energy of the middle 80% of its filled states, over all its element's atoms, and its marks are the means around their 10% and 90% points. Its count includes its share of the bonds, so a formally empty shell has one too.", "What a shell has below the lowest energy that is counted, as in the 2s bands of N, O and F, is left out, so its count can be short.", "Energies are from the valence-band top, and states are counted down to −12 eV, or −17 for Cs 5p. A shell may have gaps between its marks, so its centre is a mean and needn't be a level. Weight in a distant band can pull a mark far out, and the centre too.", "The shares of the highest filled and the lowest empty state are means over any states that are degenerate with them. Those within 0.3 eV can differ, since a flatter band nearby can outweigh that state.", "The rest of the states lies in shells that aren't named, such as most elements' outer s, or in no orbital, as between the atoms. Most metals' empty p shells aren't projected on, so their neighbours' counts and shares take in part of that weight.", "The empty d shell of Cs isn't projected on, so the other atoms' shares take in part of that weight.", "These states are calculated without spin–orbit coupling, which would split Cs 5p.", "The remaining notes are on the crystal's structure and ground state.", "r²SCAN can choose the wrong magnetic order, or give one to a crystal that really has none."], "caution": "The crystal's structure or ground state is in some doubt; see the notes after the results.", "values": {"filled_shells": {"Cs 5p": {"electrons_per_atom": 6.0, "centre_eV": -5.08, "lower_mark_eV": -5.8, "upper_mark_eV": -3.8}, "Ru 4d": {"electrons_per_atom": 5.3, "centre_eV": -4.1, "lower_mark_eV": -6.3, "upper_mark_eV": -0.1}, "O 2p": {"electrons_per_atom": 4.7, "centre_eV": -3.31, "lower_mark_eV": -6.6, "upper_mark_eV": -0.7}, "F 2p": {"electrons_per_atom": 5.5, "centre_eV": -2.96, "lower_mark_eV": -5.4, "upper_mark_eV": -1.5}}, "shares_within_0.3_eV_of_the_valence_band_top_percent": {"Ru 4d": 45, "F 2p": 43, "O 2p": 9, "the rest": 2}, "shares_within_0.3_eV_of_the_conduction_band_bottom_percent": {"Ru 4d": 64, "F 2p": 24, "O 2p": 10, "the rest": 3}, "shares_of_the_highest_filled_state_percent": {"Ru 4d": 44, "F 2p": 40, "O 2p": 14, "the rest": 2}, "shares_of_the_lowest_empty_state_percent": {"Ru 4d": 67, "F 2p": 28, "O 2p": 2, "the rest": 3}}, "structure": {"cell": {"a": 7.418, "b": 5.115, "c": 13.922, "beta": 100.65}, "sites": [["Cs", "4g", 0.266, 0.1157, 0.0884], ["Ru", "4g", 0.2088, 0.4847, 0.832], ["O", "2e", 0, 0.4003, 0.25], ["F", "4g", 0.0875, 0.1776, 0.8581], ["F", "4g", 0.1417, 0.3654, 0.4447], ["F", "4g", 0.2907, 0.338, 0.7242], ["F", "4g", 0.3408, 0.2114, 0.314], ["F", "4g", 0.4214, 0.348, 0.9127]], "relaxed_in": "r²SCAN", "starting_structure": "a guess, made by putting other elements into another crystal's structure, and relaxing or resizing it with learned potentials"}, "ground_state": {"method": "r²SCAN", "program": "our DFT code", "energy_above_hull_meV_per_atom": 0, "magnetic_order": "antiferromagnetic"}, "notes_on_the_results": {"notes": ["The highest energy at which Cs 5p holds most of the states is −4.74 eV, with no empty range between that and the next filled states.", "The remaining notes are on the crystal's structure and ground state.", "Without a U, the gap in r²SCAN of a compound with moments on an open d shell can be several times too narrow.", "The ground state leaves out spin–orbit coupling, which is strong on Ru, and can change or remove the moments, and with them the order and any gap."]}, "run_times": {"this_property": ["Our DFT code, r²SCAN single point with density of states (60 atoms, 36 k-points, 192-point k-mesh for the density of states, spin-polarised): 12 min on 16 vCPUs (Intel Xeon)."]}}